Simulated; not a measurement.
{"formula": "CuInAl4Se8", "space_group": "C2", "property": "phonon spectrum", "method": {"name": "harmonic phonons by finite displacements in r²SCAN", "program": "The DFT code for the forces and phonopy 4.13 for the interpolation, with our own scripts for the force constants and sums", "known_error": "In our tests of r²SCAN on insulators without moments, the highest optical frequency at Γ, without any longitudinal shift, was typically 1.3% from the measured one (91 crystals) and the entropy at 298 K 1.2% (62), with nine in ten within about 6 and 4%, but one soft polar mode was 30% too low."}, "notes": ["The force constants are from frozen waves at 6 distinct wavevectors, on a superlattice that is at least 13 Å across.", "The LO–TO splitting is from Born charges and ε∞ found by perturbation theory with r²SCAN.", "The optical frequencies at Γ are without the shift of the longitudinal modes.", "The sums over the modes are given whether or not the crystal survives to each temperature, and leave out anharmonicity and thermal expansion.", "An instability between the calculated wavevectors could be missed, as could a weak one to a uniform strain.", "The Debye temperature is that of a Debye spectrum with the same mean frequency, and can lie far from the usual one, which rests on the sound waves.", "The dispersion's lines are in the reciprocal axes of the conventional cell, and run from Γ up to the wave that doubles the primitive cell. A point with * is interpolated, which is least sure for the lowest branches, and can make a real mode imaginary. At ζ = 0 the longitudinal modes have their shift for that direction.", "Wavevectors q are in the reciprocal axes of the conventional cell. After ≡ comes the shortest equivalent one.", "The remaining notes are on the crystal's structure and ground state.", "r²SCAN puts Cu's and Ag's filled d levels too high, so such a compound's gap is typically 0.6 to 1.1 eV too narrow, and can close."], "values": {"has_imaginary_modes": false, "highest_frequency_cm-1": 416, "optical_frequencies_at_gamma_cm-1": [50, 54, 60, 65, 73, 75, 79, 81, 92, 97, 107, 121, 124, 133, 134, 139, 158, 162, 162, 177, 188, 193, 202, 204, 208, 210, 219, 289, 300, 303, 320, 342, 356, 362, 366, 384, 385, 395, 401], "highest_longitudinal_frequency_at_gamma_cm-1": 416, "frequencies_at_zone_boundary_cm-1": {"q = (0, 0, 1/2)": [37, 37, 51, 54, 64, 66, 69, 72, 77, 80, 84, 89, 105, 107, 115, 119, 131, 139, 141, 147, 160, 162, 180, 186, 188, 200, 204, 208, 213, 221, 294, 297, 312, 315, 346, 352, 361, 376, 378, 389, 403, 404], "q = (1/2, 1/2, 0)": [41, 44, 47, 49, 67, 69, 73, 76, 78, 82, 92, 97, 102, 107, 108, 117, 131, 134, 143, 151, 160, 162, 176, 183, 189, 193, 204, 206, 213, 222, 287, 304, 309, 330, 348, 357, 364, 370, 376, 393, 394, 416], "q = (1/2, 1/2, 1/2)": [47, 51, 65, 66, 67, 68, 72, 74, 86, 88, 93, 95, 103, 104, 116, 120, 131, 133, 140, 151, 154, 162, 166, 183, 185, 199, 200, 204, 218, 220, 291, 296, 312, 325, 348, 352, 361, 369, 379, 384, 396, 416], "q = (1, 0, 0) ≡ (0, 1, 0)": [52, 54, 58, 58, 61, 63, 70, 76, 81, 81, 82, 95, 96, 99, 103, 113, 114, 137, 144, 156, 161, 161, 176, 189, 192, 200, 204, 205, 207, 219, 284, 301, 321, 330, 362, 363, 365, 367, 375, 398, 403, 412], "q = (1, 0, 1/2) ≡ (0, 1, 1/2)": [53, 57, 57, 59, 68, 69, 75, 76, 82, 85, 90, 94, 95, 100, 109, 112, 129, 131, 150, 155, 158, 160, 177, 181, 186, 192, 199, 207, 214, 218, 288, 292, 325, 334, 351, 356, 365, 369, 381, 385, 405, 412]}, "dispersion_cm-1": {"(ζ, 0, 0)": {"ζ = 0": [0, 0, 0, 50, 55, 60, 65, 73, 77, 79, 81, 92, 97, 107, 121, 124, 133, 134, 139, 158, 162, 162, 177, 188, 193, 202, 206, 210, 212, 219, 289, 300, 307, 329, 342, 362, 364, 366, 384, 386, 395, 416], "ζ = 1/2*": [39, 54, 57, 58, 65, 69, 73, 76, 76, 81, 87, 94, 99, 101, 108, 118, 130, 135, 140, 156, 158, 162, 174, 184, 189, 195, 202, 209, 214, 222, 288, 304, 307, 331, 350, 356, 363, 368, 375, 391, 400, 414], "ζ = 1": [52, 54, 58, 58, 61, 63, 70, 76, 81, 81, 82, 95, 96, 99, 103, 113, 114, 137, 144, 156, 161, 161, 176, 189, 192, 200, 204, 205, 207, 219, 284, 301, 321, 330, 362, 363, 365, 367, 375, 398, 403, 412]}, "(0, ζ, 0)": {"ζ = 0": [0, 0, 0, 51, 54, 60, 66, 73, 75, 79, 81, 92, 97, 107, 121, 124, 134, 136, 139, 158, 162, 162, 177, 188, 193, 202, 204, 208, 210, 223, 289, 303, 320, 325, 343, 356, 366, 376, 384, 385, 400, 401], "ζ = 1/2*": [33, 40, 55, 56, 60, 60, 71, 74, 74, 75, 90, 90, 91, 95, 114, 115, 121, 142, 145, 156, 161, 161, 180, 192, 192, 195, 205, 205, 207, 223, 285, 303, 323, 326, 350, 360, 365, 375, 379, 392, 402, 406], "ζ = 1": [52, 54, 58, 58, 61, 63, 70, 76, 81, 81, 82, 95, 96, 99, 103, 113, 114, 137, 144, 156, 161, 161, 176, 189, 192, 200, 204, 205, 207, 219, 284, 301, 321, 330, 362, 363, 365, 367, 375, 398, 403, 412]}, "(0, 0, ζ)": {"ζ = 0": [0, 0, 0, 50, 55, 61, 65, 73, 75, 79, 82, 92, 97, 107, 121, 124, 133, 134, 139, 158, 162, 163, 177, 188, 193, 202, 206, 210, 212, 219, 293, 300, 307, 320, 342, 357, 362, 377, 384, 395, 398, 404], "ζ = 1/4*": [20, 29, 41, 48, 59, 65, 68, 73, 75, 80, 84, 90, 95, 110, 119, 121, 132, 137, 139, 154, 162, 162, 179, 185, 194, 199, 206, 209, 213, 220, 293, 299, 309, 318, 344, 356, 361, 377, 381, 391, 400, 405], "ζ = 1/2": [37, 37, 51, 54, 64, 66, 69, 72, 77, 80, 84, 89, 105, 107, 115, 119, 131, 139, 141, 147, 160, 162, 180, 186, 188, 200, 204, 208, 213, 221, 294, 297, 312, 315, 346, 352, 361, 376, 378, 389, 403, 404]}}, "density_of_states": {"bin_width_cm-1": 25, "percent_of_modes": [0, 3, 14, 12, 8, 7, 8, 9, 9, 0, 0, 4, 4, 4, 8, 6, 3]}, "mean_frequency_cm-1": 190, "mean_frequency_by_element_cm-1": {"Cu": 109, "In": 124, "Al": 309, "Se": 149}, "debye_temperature_of_the_mean_frequency_K": 364, "widest_gap_cm-1": 61, "branch_groups": [{"branches": 30, "range_cm-1": [0, 223], "kinetic_energy_percent": {"Se": 73}}, {"branches": 4, "range_cm-1": [284, 335], "kinetic_energy_percent": {"Al": 80, "Se": 20}}, {"branches": 8, "range_cm-1": [342, 416], "kinetic_energy_percent": {"Al": 83, "Se": 17}}], "zero_point_energy_meV_per_atom": 35.3, "vibrational_free_energy_meV_per_atom": {"50 K": 35, "100 K": 30, "200 K": 11, "298 K": -19, "600 K": -153, "1000 K": -388}, "vibrational_entropy_J_per_K_mol_atoms": {"50 K": 4.5, "100 K": 12.3, "200 K": 24.7, "298 K": 33.5, "600 K": 50.1, "1000 K": 62.6}, "isochoric_heat_capacity_J_per_K_mol_atoms": {"50 K": 7.9, "100 K": 14.7, "200 K": 20.8, "298 K": 22.8, "600 K": 24.4, "1000 K": 24.7}, "isochoric_specific_heat_at_298_K_J_per_g_K": 0.348, "mean_on_site_force_constant_N_per_m": {"Cu": 53, "In": 141, "Al": 169, "Se": 134}, "rms_displacement_along_one_axis_at_298_K_Å": {"Cu": 0.138, "In": 0.109, "Al": 0.103, "Se": 0.105}, "rms_displacement_along_one_axis_at_0_K_Å": {"Cu": 0.055, "In": 0.041, "Al": 0.053, "Se": 0.044}, "rms_displacement_by_axis_at_298_K_Å": {"Cu": {"a": 0.14, "b": 0.139, "c": 0.135}, "In": {"a": 0.105, "b": 0.116, "c": 0.105}, "Al": {"a": 0.106, "b": 0.1, "c": 0.103}, "Se": {"a": 0.106, "b": 0.105, "c": 0.103}}}, "structure": {"cell": {"a": 7.99, "b": 10.883, "c": 7.978, "beta": 90.19}, "sites": [["Cu", "2a", 0, 0, 0], ["In", "2b", 0, 0.5038, 0.5], ["Al", "2a", 0, 0.5122, 0], ["Al", "2b", 0, 0.9911, 0.5], ["Al", "4c", 0.2408, 0.7522, 0.2392], ["Se", "4c", 0.0049, 0.3655, 0.233], ["Se", "4c", 0.0053, 0.8722, 0.7486], ["Se", "4c", 0.2315, 0.139, 0.4965], ["Se", "4c", 0.2495, 0.6289, 0.9953]], "relaxed_in": "r²SCAN", "starting_structure": "a guess, made by putting other elements into another crystal's structure, and relaxing or resizing it with learned potentials"}, "ground_state": {"method": "r²SCAN", "program": "dft", "energy_above_hull_meV_per_atom": 0, "magnetic_order": "none"}, "notes_on_the_results": {"notes": ["The zone's boundary is listed only where a wave doubles the cell. The softest mode there has 61% of its kinetic energy on Se, 28% on In and 11% on Al, and moves the atoms mostly along a. In moves furthest."]}, "run_times": {"this_property": ["r²SCAN single point, 196 runs: from 21 s (14 atoms, 192 k-points) to 4.6 min (28 atoms, 96 k-points) on 16 vCPUs, summing to 4.4 h.", "r²SCAN DFPT permittivity and Born charges with their ground state (14 atoms, 60 k-points, further k-points of its own for the field's response): 64 s on 16 vCPUs (AMD EPYC).", "phonopy, phonon spectrum and thermal properties from given force constants (14 atoms): 2 s on 4 vCPUs (AMD EPYC).", "phonopy, phonon density of states from given force constants (14 atoms): 1 s on 4 vCPUs (AMD EPYC).", "phonopy, phonon dispersion from given force constants (14 atoms): 1 s on 4 vCPUs (AMD EPYC).", "Together these used 71 vCPU-hours."]}}